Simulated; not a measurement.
{"material": "P6₃/mmc V₂AlC(0001) on R-3m Bi₂Te₃(0001)", "family": "metals on semiconductors and insulators", "design": {"substrate": "Bi2Te3", "film": "V2AlC", "fit": 1}, "method": "One abrupt interface between two stoichiometric slabs in vacuum, at 0 K, with the film strained to the substrate. Indices are on the axes of each space group's standard setting. Each crystal was relaxed beforehand in r²SCAN+rVV10 in VASP. The learned potential PET-MAD ranked its faces and endings, and with D3 chose the arrangement, and but for magnetic metals and some other magnets set the film's thinning and inner displacements and each slab's far face, which DFT holds as they are. r²SCAN+rVV10 in our DFT code (PAW, 480 eV, dipole correction) relaxed up to 6 Å on each side of the interface, and the same atoms of each slab alone, for up to three pairs of endings. The values are those of the pair with the highest work of separation less the cost of its two cuts, which is the potential's less what the bare slabs gain in DFT. Band edges are those of the unstrained bulk crystals in HSE06, plus any spin–orbit shift, lined up by the atoms' potentials in each slab's middle, and followed to the interface along any field there. The spin–orbit shifts of Bi₂Te₃ are HSE06's own, on that build. They're how far the whole zone's edges move, against the mean potential, when the coupling is turned on.", "check_against_measurements": {"summary": "The barriers were compared with published measurements on 249 pairs, whatever face was measured and with a pair's two barriers related by its measured gap, and were 0.45 eV off for electrons and 0.53 for holes (root mean square), with the largest misses on wide gaps. Their differences between two substrates under one metal beat predicting none, though for electrons only narrowly without the gaps of over 5 eV, but those between two metals on one substrate didn't: they were 0.44 eV off against 0.38, though 70% of those measured at 0.2 eV or more had the right sign. The works were compared with those of 62 pairs, mostly from liquid drops on ceramics or glass and then raised by 28% (the median by which the solid metals' calculated surface energies exceed their liquids' measured surface tensions), and were 0.76 J/m² too high on average, most of all on nitrides, SiC and diamond, and their differences were worse than predicting none (1.04 against 0.54 J/m²). The dipole is unchecked. Where two metals' barriers were calculated to differ by 0.65 eV or more, the measured difference was typically a third of that, so a ranking of metals is the calculation's, and may not hold in real contacts. The 25 electron barriers that were calculated at 0.6 eV or less, with 1.5 eV or more for holes, were 0.5 eV too low on average. About a fifth of the library was added after this comparison: most of its magnets, ordered alloys and semimetals, every crystal of over 24 atoms, and those with Pr, Nd or a noble gas. Eleven electron barriers with those metals, seven of them Cr's, were then 0.77 eV off, or 0.43 without Cr on BN, which was 2.2 eV too low. Three more were stopped unfinished.", "properties": {"electron barrier": {"bar": "missed, with an error in a change of substrate of 0.63 eV, against a bar of 0.40 and 1.31 for predicting no change", "least_change_taken_as_resolved": "0.65 eV"}, "hole barrier": {"bar": "missed, with an error in a change of substrate of 0.80 eV, against a bar of 0.40 and 1.71 for predicting no change", "least_change_taken_as_resolved": "0.8 eV"}}, "failed": {"a barrier's change between two metals on one substrate": "an error of 0.44 eV, against a bar of 0.40 and 0.38 for predicting no change", "work of separation": "an error in a change of 1.04 J/m², against a bar of 0.45 and 0.54 for predicting no change"}}, "known_limit": "Against measurements of liquid metals on crystals with a gap, this method's works of separation did worse than predicting no change. They are those of ideal, clean faces, and can be many times the measured ones, above all on diamond, SiC and nitrides. Our DFT code often warns that a k-mesh, which is shifted off Γ, lacks the crystal's symmetry. For 107 bulk crystals with that warning, the HSE06 gaps were within 0.1 eV of VASP's. Its effect on the slabs is untested.", "warnings": ["Nothing tests how far the two crystals would react in time, or whether this interface could be grown. Other faces, endings or oxygen contents can give very different values."], "caution": "Some of these results are doubtful; see the notes after them.", "substrate": {"formula": "Bi2Te3", "space_group": "R-3m", "lattice_lengths_A": [4.393, 4.393, 31.582], "face": "(0001)", "cells_in_the_ending": 1, "outer_planes_before_relaxing": "Te, Bi at 1.7 Å", "on_the_relaxed_bare_face": "each element's outermost atom lies at a depth of 0.0 Å for Te and 1.7 Å for Bi", "hse06_gap_eV": 0.08, "r2scan_rvv10_gap_without_spin_orbit_coupling_eV": 0.72, "spin_orbit_coupling_included": true, "bare_ionisation_energy_eV": 5.3, "bare_electron_affinity_eV": 5.21}, "film": {"formula": "V2AlC", "space_group": "P6_3/mmc", "lattice_lengths_A": [2.88, 2.88, 13.097], "face": "(0001)", "cells_in_the_ending": 1, "outer_planes_before_relaxing": "V, C at 1.1 Å, V at 2.3 Å", "on_the_relaxed_bare_face": "each element's outermost atom lies at a depth of 0.0 Å for V, 1.0 Å for C and 4.4 Å for Al", "note": "The lattice lengths are the unstrained crystal's, and the bare levels the strained film's.", "bare_work_function_eV": 4.91}, "fit": "7 cells of V₂AlC(0001) on 3 of Bi₂Te₃(0001), with [1-540] along [10-10], in 50.1 Å² and 101 atoms; the film is strained by −0.1% and −0.1% in the plane and +0.1% along its normal", "values": {"electron_barrier_eV": null, "hole_barrier_eV": null, "work_of_separation_J_per_m2": 2.5, "shortest_distance_across_A": 2.59, "interface_dipole_eV": null}, "standard_errors": {"electron_barrier_eV": null, "hole_barrier_eV": null, "interface_dipole_eV": null}, "definitions": {"electron_barrier_eV": "The substrate's conduction edge less the Fermi level.", "hole_barrier_eV": "The Fermi level less the substrate's valence edge.", "work_of_separation_J_per_m2": "The energy to part the interface into two relaxed slabs, with the film still strained.", "shortest_distance_across_A": "The shortest distance between an atom of the substrate and one of the film.", "interface_dipole_eV": "How far joining raises the film's levels against the substrate's, from where a common vacuum level puts them.", "standard_errors": "Rough allowances for tied endings, a field in a slab, charge in r²SCAN's bands or a semimetal's gap on the k-mesh. They aren't statistical, and leave out the method's own error."}, "search": ["the learned potential PET-MAD, with D3's dispersion, relaxed 32 placings of 2 pairs of endings, and has a work of separation of 2.97 J/m² for this one", "Bi₂Te₃ ends, before relaxing and in one cell of its face, in Te, Bi at 1.7 Å", "V₂AlC ends, before relaxing and in one cell of its face, in V, C at 1.1 Å, V at 2.3 Å"], "other_endings": [], "bonding": "shortest distance across 2.59 Å (V–Te, the film's atom first); contacts within 1.17 times their covalent radii and 0.7 Å of both atoms' shortest: V–Te 17.9 per nm² at 2.59–3.18 Å, V–Bi 6.0 per nm² at 2.87–2.88 Å", "structure": {"cell_A": [[0.0, 7.609, 0.0], [-6.59, -3.805, 0.0], [0.0, 0.0, 56.0]], "symbols": "Te Bi Te Bi Te Te Bi Te Bi Te Te Bi Te Bi Te Te Bi Te Bi Te Te Bi Te Bi Te Te Bi Te Bi Te Te Bi Te Bi Te Te Bi Te Bi Te Te Bi Te Bi Te Al V C V Al V C V Al V C V Al V C V Al V C V Al V C V Al V C V Al V C V Al V C V Al V C V Al V C V Al V C V Al V C V Al V C V", "substrate_atoms": 45, "positions_from_the_learned_potential_A": [[-4.39, 0.0, 7.0], [-2.19, 1.27, 8.71], [-4.39, 2.54, 10.77], [-4.39, 0.0, 12.81], [-2.2, 1.27, 14.53], [-4.39, 2.54, 17.54], [-2.2, 3.8, 19.26], [-2.2, 1.27, 21.3], [-4.39, 2.54, 23.34], [-2.2, 3.8, 25.06], [-2.2, 1.27, 28.07], [-4.39, 2.54, 29.79], [-4.35, 0.05, 31.88], [-2.18, 1.2, 35.62], [-4.94, 2.93, 35.83], [-6.58, -3.8, 7.0], [-4.39, -2.53, 8.71], [-6.59, -1.26, 10.77], [-6.59, -3.8, 12.81], [-4.39, -2.54, 14.53], [-6.59, -1.27, 17.54], [-4.39, -0.0, 19.26], [-4.39, -2.54, 21.3], [-6.59, -1.27, 23.34], [-4.39, -0.0, 25.06], [-4.39, -2.54, 28.07], [-0.0, 2.54, 29.79], [-0.07, 0.03, 31.87], [-4.41, -2.54, 33.56], [-5.97, -1.0, 35.81], [-2.19, 3.81, 7.0], [-6.58, 1.27, 8.71], [-2.19, -1.26, 10.77], [-2.2, 3.8, 12.81], [-0.0, 5.07, 14.53], [-2.2, -1.27, 17.54], [-0.0, -0.0, 19.26], [-0.0, 5.07, 21.3], [-2.2, -1.27, 23.34], [-0.0, -0.0, 25.06], [-6.59, 1.27, 28.07], [-2.2, -1.27, 29.79], [-2.19, 3.73, 31.88], [-0.02, 5.07, 33.55], [-2.3, 5.6, 35.83], [-5.63, -1.5, 49.0], [-0.61, 1.75, 46.79], [-0.3, 3.39, 45.67], [-5.63, -1.51, 44.53], [-0.61, 1.75, 42.38], [-5.61, -1.54, 40.22], [-0.28, 3.38, 39.14], [-0.65, 1.77, 38.0], [-0.92, 0.13, 49.0], [-2.49, -0.42, 46.79], [-2.18, 1.21, 45.67], [-0.93, 0.12, 44.53], [-2.49, -0.42, 42.38], [-0.92, 0.12, 40.24], [-2.18, 1.21, 39.16], [-2.47, -0.39, 38.01], [-4.69, 3.39, 49.0], [-6.26, 2.84, 46.79], [-5.95, -3.14, 45.67], [-4.69, 3.39, 44.53], [-6.26, 2.84, 42.38], [-4.67, 3.42, 40.21], [-5.94, -3.14, 39.05], [-6.28, 2.82, 38.03], [-2.81, 5.56, 49.0], [-4.38, 5.02, 46.79], [-4.06, -0.96, 45.67], [-2.81, 5.56, 44.53], [-4.38, 5.01, 42.38], [-2.85, 5.55, 40.22], [-4.07, -0.96, 39.05], [-4.38, 5.01, 37.87], [-6.57, 1.21, 49.0], [-1.55, 4.47, 46.79], [-1.24, 6.1, 45.67], [-6.57, 1.21, 44.53], [-1.55, 4.47, 42.38], [-6.57, 1.21, 40.26], [-1.26, 6.09, 39.14], [-1.52, 4.46, 38.02], [-3.75, 0.67, 49.0], [-5.32, 0.12, 46.79], [-5.0, 1.76, 45.67], [-3.75, 0.67, 44.53], [-5.32, 0.12, 42.38], [-3.75, 0.66, 40.24], [-5.01, 1.78, 39.14], [-5.32, 0.15, 38.03], [-1.86, 2.84, 49.0], [-3.44, 2.3, 46.79], [-3.12, 3.93, 45.67], [-1.87, 2.84, 44.53], [-3.44, 2.29, 42.38], [-1.87, 2.85, 40.24], [-3.12, 3.93, 39.04], [-3.43, 2.26, 38.0]], "relaxed_positions_A": [[-4.39, 0.0, 7.0], [-2.19, 1.27, 8.71], [-4.39, 2.54, 10.77], [-4.39, 0.0, 12.81], [-2.2, 1.27, 14.53], [-4.39, 2.54, 17.54], [-2.2, 3.8, 19.26], [-2.2, 1.27, 21.3], [-4.39, 2.54, 23.34], [-2.2, 3.8, 25.06], [-2.2, 1.27, 28.07], [-4.39, 2.54, 29.79], [-4.33, 0.05, 31.89], [-2.19, 1.18, 35.62], [-4.96, 2.92, 35.8], [-6.58, -3.8, 7.0], [-4.39, -2.53, 8.71], [-6.59, -1.26, 10.77], [-6.59, -3.8, 12.81], [-4.39, -2.54, 14.53], [-6.59, -1.27, 17.54], [-4.39, 0.0, 19.26], [-4.39, -2.54, 21.3], [-6.59, -1.27, 23.34], [-4.39, 0.0, 25.06], [-4.39, -2.54, 28.07], [0.0, 2.54, 29.79], [-0.07, 0.07, 31.83], [-4.43, -2.54, 33.62], [-6.0, -0.94, 35.74], [-2.19, 3.81, 7.0], [-6.58, 1.27, 8.71], [-2.19, -1.26, 10.77], [-2.2, 3.8, 12.81], [0.0, 5.07, 14.53], [-2.2, -1.27, 17.54], [0.0, 0.0, 19.26], [0.0, 5.07, 21.3], [-2.2, -1.27, 23.34], [0.0, 0.0, 25.06], [-6.59, 1.27, 28.07], [-2.2, -1.27, 29.79], [-2.19, 3.73, 31.86], [-0.03, 5.06, 33.48], [-2.28, 5.58, 35.81], [-5.62, -1.52, 48.98], [-0.6, 1.74, 46.78], [-0.29, 3.37, 45.65], [-5.62, -1.53, 44.52], [-0.6, 1.73, 42.37], [-5.6, -1.55, 40.19], [-0.27, 3.36, 39.12], [-0.61, 1.75, 37.96], [-0.91, 0.11, 48.98], [-2.48, -0.44, 46.78], [-2.17, 1.19, 45.65], [-0.91, 0.1, 44.52], [-2.48, -0.44, 42.37], [-0.91, 0.1, 40.21], [-2.17, 1.19, 39.09], [-2.47, -0.44, 37.98], [-4.68, 3.37, 48.98], [-6.25, 2.82, 46.78], [-5.93, -3.16, 45.65], [-4.68, 3.37, 44.52], [-6.25, 2.82, 42.37], [-4.67, 3.39, 40.2], [-5.93, -3.16, 39.04], [-6.27, 2.8, 38.03], [-2.79, 5.54, 48.98], [-4.36, 5.0, 46.78], [-4.05, -0.98, 45.65], [-2.8, 5.54, 44.52], [-4.37, 4.99, 42.37], [-2.82, 5.53, 40.2], [-4.06, -0.99, 39.05], [-4.36, 4.98, 37.88], [-6.56, 1.19, 48.98], [-1.54, 4.45, 46.78], [-1.23, 6.08, 45.65], [-6.56, 1.19, 44.52], [-1.54, 4.45, 42.37], [-6.56, 1.19, 40.24], [-1.24, 6.07, 39.12], [-1.51, 4.45, 38.03], [-3.74, 0.65, 48.98], [-5.31, 0.1, 46.78], [-4.99, 1.74, 45.65], [-3.74, 0.65, 44.52], [-5.31, 0.1, 42.37], [-3.74, 0.65, 40.21], [-5.0, 1.74, 39.11], [-5.32, 0.12, 38.03], [-1.85, 2.82, 48.98], [-3.42, 2.28, 46.78], [-3.11, 3.91, 45.65], [-1.86, 2.82, 44.52], [-3.42, 2.28, 42.37], [-1.86, 2.82, 40.21], [-3.11, 3.91, 39.04], [-3.43, 2.26, 37.97]], "largest_force_eV_per_A": 0.146}, "notes_on_the_results": {"warnings": ["Spin–orbit coupling may close or invert Bi₂Te₃'s gap, so its edges may be out by a few tenths of an eV.", "The Fermi level has reached r²SCAN's own conduction band, whose carriers hold it back, so the barriers are less sure. The edges are read just behind the relaxed atoms.", "The joined cell has rearranged, moving an atom of Bi in Bi₂Te₃ by 1.8 Å, and another search could end elsewhere.", "The crystals have begun to react or mix, and the values include that. These atoms have lost at least half of their shortest bonds to their own crystal, and are bonded to the other: 1 Bi of Bi₂Te₃ (from Te to V).", "The comparison with measurements had no search of the whole zone, and took every spin–orbit shift from r²SCAN, so it doesn't test how the edges of Bi₂Te₃ are found here."], "why_null": "Values of electron_barrier_eV, hole_barrier_eV and interface_dipole_eV that aren't known to be sound are left out."}, "run_times": ["structure search with the learned potential PET-MAD and D3 (101 atoms): 95 s on 16 vCPUs (Intel Xeon).", "r²SCAN+rVV10 potentials and edges of a bulk crystal in our DFT code (5 atoms): 7 s on 16 vCPUs (AMD EPYC).", "HSE06 band edges of a bulk crystal in our DFT code (5 atoms): 10 s on 16 vCPUs (AMD EPYC).", "r²SCAN+rVV10 relaxation of a slab in our DFT code, 3 runs (45 to 101 atoms): 37 to 698 s each on 16 vCPUs (AMD EPYC, Intel Xeon).", "r²SCAN+rVV10 single point of a slab in our DFT code (101 atoms): 317 s on 60 vCPUs (Intel Xeon).", "r²SCAN+rVV10 single point of a slab in our DFT code, 2 runs (45 to 56 atoms): 64 to 89 s each on 16 vCPUs (Intel Xeon).", "HSE06 band edges of Bi₂Te₃, at listed points and over the zone, in our DFT code (5 atoms): 14 s on 16 vCPUs (AMD EPYC).", "HSE06 band edges of Bi₂Te₃ over the zone, without and with spin–orbit coupling, each started from r²SCAN, in our DFT code (5 atoms): 174 s on 16 vCPUs (Intel Xeon)."]}